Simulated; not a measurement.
{"formula": "Fr3HI2", "space_group": "P-3m1", "property": "Bader charges", "method": {"name": "r²SCAN+rVV10, with Bader's analysis of the density", "program": "our DFT code", "known_error": "In our tests on over 100 crystals, our DFT code's and VASP's mean charges of an element differed by 0.01 e in the median, and by about 0.3 e at most, in perchlorates, where our DFT code's match a calculation with all the electrons."}, "notes": ["A Bader charge is not an oxidation state: in a salt it's usually smaller, and in an alloy it also counts how the atoms share the space.", "Our own script averages the atoms' charges, and gives any maximum of the density on a bond between two like atoms of a non-metal or metalloid to those atoms.", "The values leave out spin–orbit coupling.", "The remaining notes are on the crystal's structure and ground state.", "Nearly all the compounds of Fr from which the hull is built are copies of like elements' compounds, so a missing competing phase is likelier than usual.", "The gap in r²SCAN+rVV10 is typically 20 to 30% too narrow, by our tests."], "structure": {"cell": {"a": 5.152, "c": 13.04}, "sites": [["Fr", "1a", 0, 0, 0], ["Fr", "2d", "1/3", "2/3", 0.3781], ["H", "1b", 0, 0, 0.5], ["I", "2d", "1/3", "2/3", 0.8106]], "relaxed_in": "r²SCAN+rVV10", "starting_structure": "a guess, made by putting other elements into another crystal's structure, with its cell estimated from like compounds, by learned potentials and a fit to DFT's volumes"}, "values": {"mean_charges_e": {"Fr": 0.8, "H": -0.77, "I": -0.81}, "mean_basin_volumes_Å3": {"Fr": 47.8, "H": 24.0, "I": 62.1}}, "ground_state": {"method": "r²SCAN+rVV10", "program": "our DFT code", "energy_above_hull_meV_per_atom": 64, "magnetic_order": "none"}, "notes_on_the_results": {"notes": ["The basins leave out 3% of the cell, where the density is under 0.001 electrons per bohr³."]}, "run_times": {"this_property": ["Our DFT code, r²SCAN+rVV10 single point with Bader charges (6 atoms, 144 k-points): 34 s on 4 vCPUs (Intel Xeon)."]}}